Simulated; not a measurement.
{"formula": "Y4Ir3Ag", "space_group": "R-3m", "property": "Bader charges", "method": {"name": "r²SCAN, with Bader's analysis of the density", "program": "our DFT code", "known_error": "In our tests on over 100 crystals, our DFT code's and VASP's mean charges of an element differed by 0.01 e in the median, and by about 0.3 e at most, in perchlorates, where our DFT code's match a calculation with all the electrons."}, "notes": ["Sites are numbered by element in the order of the structure's list, and are given only where an element's atoms differ by 0.05 e or more.", "A Bader charge is not an oxidation state: in a salt it's usually smaller, and in an alloy it also counts how the atoms share the space.", "Our own script averages the atoms' charges, and gives any maximum of the density on a bond between two like atoms of a non-metal or metalloid to those atoms.", "Electrons between the atoms, as in an electride, count as an atom's unless the density has a maximum there.", "The values leave out spin–orbit coupling."], "structure": {"cell": {"a": 4.883, "c": 24.024}, "sites": [["Y", "6c", 0, 0, 0.1217], ["Y", "6c", 0, 0, 0.3724], ["Ir", "3a", 0, 0, 0], ["Ir", "6c", 0, 0, 0.249], ["Ag", "3b", 0, 0, 0.5]], "relaxed_in": "r²SCAN", "starting_structure": "a guess, made by putting other elements into another crystal's structure, and relaxing or resizing it with learned potentials"}, "values": {"mean_charges_e": {"Y": 1.67, "Ir": -1.93, "Ag": -0.88}, "charges_of_unlike_sites_e": {"Ir1": -1.84, "Ir2": -1.98}, "mean_basin_volumes_Å3": {"Y": 14.3, "Ir": 28.3, "Ag": 23.0}}, "ground_state": {"method": "r²SCAN", "program": "our DFT code", "energy_above_hull_meV_per_atom": 0, "magnetic_order": "none"}, "run_times": {"this_property": ["Our DFT code, r²SCAN single point with Bader charges (8 atoms, 500 k-points): 15 s on 4 vCPUs (AMD EPYC)."]}}